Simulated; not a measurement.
{"material": "Cmcm SrSn(010) on Pnma AlO₂H(100)", "family": "metals on semiconductors and insulators", "design": {"substrate": "AlO2H", "film": "SrSn", "fit": 1}, "method": "One abrupt interface between two stoichiometric slabs in vacuum, at 0 K, with the film strained to the substrate. Indices are on the axes of each space group's standard setting. Each crystal was relaxed beforehand in r²SCAN+rVV10 in VASP. The learned potential PET-MAD ranked its faces and endings, and with D3 chose the arrangement, and but for magnetic metals and some other magnets set the film's thinning and inner displacements and each slab's far face, which DFT holds as they are. r²SCAN+rVV10 in our DFT code (PAW, 480 eV, dipole correction) relaxed up to 6 Å on each side of the interface, and the same atoms of each slab alone, for up to three pairs of endings. The values are those of the pair with the highest work of separation less the cost of its two cuts, which is the potential's less what the bare slabs gain in DFT. Band edges are those of the unstrained bulk crystals in HSE06, plus any spin–orbit shift from r²SCAN in VASP, lined up by the atoms' potentials in each slab's middle, and followed to the interface along any field there.", "check_against_measurements": {"summary": "The barriers were compared with published measurements on 249 pairs, whatever face was measured and with a pair's two barriers related by its measured gap, and were 0.45 eV off for electrons and 0.53 for holes (root mean square), with the largest misses on wide gaps. Their differences between two substrates under one metal beat predicting none, though for electrons only narrowly without the gaps of over 5 eV, but those between two metals on one substrate didn't: they were 0.44 eV off against 0.38, though 70% of those measured at 0.2 eV or more had the right sign. The works were compared with those of 62 pairs, mostly from liquid drops on ceramics or glass and then raised by 28% (the median by which the solid metals' calculated surface energies exceed their liquids' measured surface tensions), and were 0.76 J/m² too high on average, most of all on nitrides, SiC and diamond, and their differences were worse than predicting none (1.04 against 0.54 J/m²). The dipole is unchecked. Where two metals' barriers were calculated to differ by 0.65 eV or more, the measured difference was typically a third of that, so a ranking of metals is the calculation's, and may not hold in real contacts. The 25 electron barriers that were calculated at 0.6 eV or less, with 1.5 eV or more for holes, were 0.5 eV too low on average. About a fifth of the library was added after this comparison: most of its magnets, ordered alloys and semimetals, every crystal of over 24 atoms, and those with Pr, Nd or a noble gas. Eleven electron barriers with those metals, seven of them Cr's, were then 0.77 eV off, or 0.43 without Cr on BN, which was 2.2 eV too low. Three more were stopped unfinished.", "properties": {"electron barrier": {"bar": "missed, with an error in a change of substrate of 0.63 eV, against a bar of 0.40 and 1.31 for predicting no change", "least_change_taken_as_resolved": "0.65 eV"}, "hole barrier": {"bar": "missed, with an error in a change of substrate of 0.80 eV, against a bar of 0.40 and 1.71 for predicting no change", "least_change_taken_as_resolved": "0.8 eV"}}, "failed": {"a barrier's change between two metals on one substrate": "an error of 0.44 eV, against a bar of 0.40 and 0.38 for predicting no change", "work of separation": "an error in a change of 1.04 J/m², against a bar of 0.45 and 0.54 for predicting no change"}}, "known_limit": "Against measurements of liquid metals on crystals with a gap, this method's works of separation did worse than predicting no change. They are those of ideal, clean faces, and can be many times the measured ones, above all on diamond, SiC and nitrides.", "warnings": ["Nothing tests how far the two crystals would react in time, or whether this interface could be grown. Other faces, endings or oxygen contents can give very different values."], "substrate": {"formula": "AlO2H", "space_group": "Pnma", "lattice_lengths_A": [9.377, 2.834, 4.359], "face": "(100)", "cells_in_the_ending": 1, "outer_planes_before_relaxing": "O, H at 0.3 Å, Al at 0.8 Å, O at 1.4 Å", "on_the_relaxed_bare_face": "each element's outermost atom lies at a depth of 0.0 Å for H, 0.4 Å for O and 1.4 Å for Al", "hse06_gap_eV": 7.85, "r2scan_rvv10_gap_without_spin_orbit_coupling_eV": 6.74, "spin_orbit_coupling_included": false, "bare_ionisation_energy_eV": 7.82, "bare_electron_affinity_eV": -0.03}, "film": {"formula": "SrSn", "space_group": "Cmcm", "lattice_lengths_A": [5.071, 12.067, 4.5], "face": "(010)", "cells_in_the_ending": 1, "outer_planes_before_relaxing": "Sr, Sn at 0.7 Å, Sn at 2.6 Å", "on_the_relaxed_bare_face": "each element's outermost atom lies at a depth of 0.0 Å for Sr and 0.6 Å for Sn", "note": "The lattice lengths are the unstrained crystal's, and the bare levels the strained film's.", "bare_work_function_eV": 1.99}, "fit": "4 cells of SrSn(010) on 7 of AlO₂H(100), with [001] along [001], in 86.5 Å² and 256 atoms; the film is strained by −2.2% and −3.1% in the plane and +1.4% along its normal", "values": {"electron_barrier_eV": 1.81, "hole_barrier_eV": 6.04, "work_of_separation_J_per_m2": 0.66, "shortest_distance_across_A": 2.57, "interface_dipole_eV": 0.22}, "standard_errors": {}, "definitions": {"electron_barrier_eV": "The substrate's conduction edge less the Fermi level.", "hole_barrier_eV": "The Fermi level less the substrate's valence edge.", "work_of_separation_J_per_m2": "The energy to part the interface into two relaxed slabs, with the film still strained.", "shortest_distance_across_A": "The shortest distance between an atom of the substrate and one of the film.", "interface_dipole_eV": "How far joining raises the film's levels against the substrate's, from where a common vacuum level puts them."}, "search": ["the learned potential PET-MAD, with D3's dispersion, relaxed 32 placings, and has a work of separation of 0.81 J/m² for this one", "AlO₂H ends, before relaxing and in one cell of its face, in O, H at 0.3 Å, Al at 0.8 Å, O at 1.4 Å", "SrSn ends, before relaxing and in one cell of its face, in Sr, Sn at 0.7 Å, Sn at 2.6 Å"], "other_endings": [], "bonding": "shortest distance across 2.57 Å (Sr–O, the film's atom first); contacts within 1.17 times their covalent radii and 0.7 Å of both atoms' shortest: Sr–O 6.9 per nm² at 2.57–3.01 Å", "structure": {"cell_A": [[0.0, 4.359, 0.0], [-19.838, 0.0, 0.0], [0.0, 0.0, 43.2]], "symbols": "O H Al O O Al H O O H Al O O Al H O O H Al O O Al H O O H Al O O Al H O O H Al O O Al H O O H Al O O Al H O O H Al O O Al H O O H Al O O Al H O O H Al O O Al H O O H Al O O Al H O O H Al O O Al H O O H Al O O Al H O O H Al O O Al H O O H Al O O Al H O O H Al O O Al H O O H Al O O Al H O O H Al O O Al H O O H Al O O Al H O O H Al O O Al H O O H Al O O Al H O O H Al O O Al H O O H Al O O Al H O O H Al O O Al H O O H Al O O Al H O O H Al O O Al H O O H Al O O Al H O O H Al O O Al H O O H Al O O Al H O Sr Sn Sn Sr Sr Sn Sn Sr Sr Sn Sn Sr Sr Sn Sn Sr Sr Sn Sn Sr Sr Sn Sn Sr Sr Sn Sn Sr Sr Sn Sn Sr", "substrate_atoms": 224, "positions_from_the_learned_potential_A": [[-16.29, 0.56, 6.73], [-16.29, 1.53, 6.7], [-14.88, 4.17, 7.74], [-16.3, 3.04, 8.15], [-14.88, 0.9, 9.18], [-16.3, 1.98, 9.65], [-14.88, 3.99, 10.18], [-14.88, 3.04, 10.51], [-16.3, 1.31, 11.52], [-16.3, 0.37, 11.87], [-14.88, 2.38, 12.36], [-16.3, 3.46, 12.87], [-14.88, 1.28, 13.85], [-16.3, 0.2, 14.37], [-14.88, 2.55, 14.86], [-14.88, 3.49, 15.2], [-16.3, 0.87, 16.21], [-16.3, 1.81, 16.55], [-14.88, 4.16, 17.05], [-16.3, 3.08, 17.56], [-14.88, 0.9, 18.54], [-16.3, 1.98, 19.05], [-14.88, 3.99, 19.55], [-14.88, 3.05, 19.89], [-16.3, 1.32, 20.94], [-16.3, 0.37, 21.23], [-14.88, 2.38, 21.73], [-16.3, 3.45, 22.26], [-14.88, 1.32, 23.27], [-16.28, 0.2, 23.66], [-14.87, 2.84, 24.81], [-14.88, 3.81, 24.72], [-13.46, 0.56, 6.73], [-13.46, 1.53, 6.7], [-12.04, 4.17, 7.74], [-13.46, 3.04, 8.15], [-12.04, 0.9, 9.18], [-13.46, 1.98, 9.65], [-12.05, 3.99, 10.18], [-12.04, 3.04, 10.51], [-13.46, 1.31, 11.52], [-13.46, 0.37, 11.87], [-12.04, 2.38, 12.36], [-13.46, 3.46, 12.87], [-12.04, 1.28, 13.85], [-13.46, 0.2, 14.37], [-12.04, 2.55, 14.86], [-12.04, 3.49, 15.2], [-13.46, 0.87, 16.21], [-13.46, 1.81, 16.55], [-12.04, 4.16, 17.05], [-13.46, 3.08, 17.56], [-12.04, 0.9, 18.54], [-13.46, 1.98, 19.05], [-12.04, 3.99, 19.55], [-12.04, 3.05, 19.89], [-13.45, 1.31, 20.94], [-13.46, 0.37, 21.23], [-12.04, 2.39, 21.73], [-13.46, 3.45, 22.26], [-12.04, 1.34, 23.33], [-13.48, 0.2, 23.66], [-12.03, 2.73, 24.37], [-12.05, 3.68, 24.67], [-10.63, 0.56, 6.73], [-10.63, 1.53, 6.7], [-9.21, 4.17, 7.74], [-10.63, 3.04, 8.15], [-9.21, 0.9, 9.18], [-10.63, 1.98, 9.65], [-9.21, 3.99, 10.18], [-9.21, 3.04, 10.51], [-10.63, 1.31, 11.52], [-10.63, 0.37, 11.87], [-9.21, 2.38, 12.36], [-10.63, 3.46, 12.87], [-9.21, 1.28, 13.85], [-10.63, 0.2, 14.37], [-9.21, 2.55, 14.86], [-9.21, 3.49, 15.2], [-10.63, 0.87, 16.21], [-10.63, 1.81, 16.55], [-9.21, 4.16, 17.05], [-10.63, 3.08, 17.56], [-9.21, 0.9, 18.54], [-10.63, 1.98, 19.05], [-9.21, 3.99, 19.55], [-9.21, 3.05, 19.89], [-10.63, 1.32, 20.95], [-10.63, 0.37, 21.26], [-9.21, 2.39, 21.73], [-10.63, 3.46, 22.29], [-9.21, 1.34, 23.29], [-10.61, 0.2, 23.71], [-9.2, 2.78, 24.55], [-9.16, 3.75, 24.7], [-7.79, 0.56, 6.73], [-7.79, 1.53, 6.7], [-6.38, 4.17, 7.74], [-7.79, 3.04, 8.15], [-6.38, 0.9, 9.18], [-7.79, 1.98, 9.65], [-6.38, 3.99, 10.18], [-6.38, 3.04, 10.51], [-7.79, 1.31, 11.52], [-7.79, 0.37, 11.87], [-6.38, 2.38, 12.36], [-7.79, 3.46, 12.87], [-6.38, 1.28, 13.85], [-7.79, 0.2, 14.37], [-6.38, 2.55, 14.86], [-6.38, 3.49, 15.2], [-7.79, 0.87, 16.21], [-7.79, 1.81, 16.55], [-6.38, 4.16, 17.05], [-7.79, 3.08, 17.56], [-6.38, 0.9, 18.54], [-7.79, 1.98, 19.05], [-6.38, 3.99, 19.55], [-6.38, 3.05, 19.89], [-7.79, 1.32, 20.94], [-7.79, 0.36, 21.21], [-6.37, 2.39, 21.72], [-7.79, 3.45, 22.24], [-6.37, 1.34, 23.3], [-7.79, 0.2, 23.63], [-6.37, 2.75, 24.4], [-6.4, 3.7, 24.66], [-4.96, 0.56, 6.73], [-4.96, 1.53, 6.7], [-3.54, 4.17, 7.74], [-4.96, 3.04, 8.15], [-3.54, 0.9, 9.18], [-4.96, 1.98, 9.65], [-3.54, 3.99, 10.18], [-3.54, 3.04, 10.51], [-4.96, 1.31, 11.52], [-4.96, 0.37, 11.87], [-3.54, 2.38, 12.36], [-4.96, 3.46, 12.87], [-3.54, 1.28, 13.85], [-4.96, 0.2, 14.37], [-3.54, 2.55, 14.86], [-3.54, 3.49, 15.2], [-4.96, 0.87, 16.21], [-4.96, 1.81, 16.55], [-3.54, 4.16, 17.05], [-4.96, 3.08, 17.56], [-3.54, 0.9, 18.54], [-4.96, 1.98, 19.05], [-3.54, 3.99, 19.55], [-3.54, 3.05, 19.89], [-4.96, 1.32, 20.95], [-4.96, 0.37, 21.26], [-3.55, 2.39, 21.72], [-4.96, 3.46, 22.28], [-3.54, 1.34, 23.3], [-4.96, 0.21, 23.7], [-3.55, 2.75, 24.4], [-3.52, 3.7, 24.66], [-2.12, 0.56, 6.73], [-2.12, 1.53, 6.7], [-0.71, 4.17, 7.74], [-2.13, 3.04, 8.15], [-0.71, 0.9, 9.18], [-2.13, 1.98, 9.65], [-0.71, 3.99, 10.18], [-0.71, 3.04, 10.51], [-2.13, 1.31, 11.52], [-2.13, 0.37, 11.87], [-0.71, 2.38, 12.36], [-2.13, 3.46, 12.87], [-0.71, 1.28, 13.85], [-2.13, 0.2, 14.37], [-0.71, 2.55, 14.86], [-0.71, 3.49, 15.2], [-2.13, 0.87, 16.21], [-2.13, 1.81, 16.55], [-0.71, 4.16, 17.05], [-2.13, 3.08, 17.56], [-0.71, 0.9, 18.54], [-2.13, 1.98, 19.05], [-0.71, 3.99, 19.55], [-0.71, 3.05, 19.89], [-2.13, 1.32, 20.94], [-2.13, 0.36, 21.21], [-0.71, 2.39, 21.73], [-2.13, 3.45, 22.24], [-0.71, 1.34, 23.29], [-2.12, 0.2, 23.63], [-0.72, 2.78, 24.54], [-0.76, 3.75, 24.69], [-19.13, 0.56, 6.73], [-19.13, 1.53, 6.7], [-17.71, 4.17, 7.74], [-19.13, 3.04, 8.15], [-17.71, 0.9, 9.18], [-19.13, 1.98, 9.65], [-17.71, 3.99, 10.18], [-17.71, 3.04, 10.51], [-19.13, 1.31, 11.52], [-19.13, 0.37, 11.87], [-17.71, 2.38, 12.36], [-19.13, 3.46, 12.87], [-17.71, 1.28, 13.85], [-19.13, 0.2, 14.37], [-17.71, 2.55, 14.86], [-17.71, 3.49, 15.2], [-19.13, 0.87, 16.21], [-19.13, 1.81, 16.55], [-17.71, 4.16, 17.05], [-19.13, 3.08, 17.56], [-17.71, 0.9, 18.54], [-19.13, 1.98, 19.05], [-17.71, 3.99, 19.55], [-17.71, 3.05, 19.89], [-19.13, 1.32, 20.95], [-19.13, 0.37, 21.26], [-17.72, 2.39, 21.73], [-19.13, 3.46, 22.28], [-17.72, 1.34, 23.33], [-19.15, 0.21, 23.71], [-17.72, 2.73, 24.37], [-17.71, 3.68, 24.67], [-14.88, 1.43, 36.5], [-12.41, 3.61, 35.94], [-17.37, 1.42, 33.98], [-14.89, 3.6, 33.24], [-17.38, 1.43, 30.52], [-14.89, 3.63, 29.89], [-14.88, 1.45, 28.0], [-12.44, 3.61, 27.21], [-9.92, 1.43, 36.5], [-7.45, 3.61, 35.94], [-12.41, 1.42, 33.98], [-9.93, 3.6, 33.24], [-12.39, 1.43, 30.52], [-9.93, 3.61, 29.79], [-9.95, 1.43, 27.87], [-7.47, 3.6, 27.06], [-4.96, 1.43, 36.5], [-2.49, 3.61, 35.94], [-7.45, 1.42, 33.98], [-4.97, 3.6, 33.24], [-7.44, 1.43, 30.44], [-4.97, 3.61, 29.76], [-4.96, 1.43, 27.85], [-2.45, 3.6, 27.06], [-0.0, 1.43, 36.5], [-17.37, 3.61, 35.94], [-2.49, 1.42, 33.98], [-0.01, 3.6, 33.24], [-2.49, 1.43, 30.44], [-0.01, 3.61, 29.79], [-19.82, 1.43, 27.87], [-17.32, 3.61, 27.2]], "relaxed_positions_A": [[-16.29, 0.56, 6.73], [-16.29, 1.53, 6.7], [-14.88, 4.17, 7.74], [-16.3, 3.04, 8.15], [-14.88, 0.9, 9.18], [-16.3, 1.98, 9.65], [-14.88, 3.99, 10.18], [-14.88, 3.04, 10.51], [-16.3, 1.31, 11.52], [-16.3, 0.37, 11.87], [-14.88, 2.38, 12.36], [-16.3, 3.46, 12.87], [-14.88, 1.28, 13.85], [-16.3, 0.2, 14.37], [-14.88, 2.55, 14.86], [-14.88, 3.49, 15.2], [-16.3, 0.87, 16.21], [-16.3, 1.81, 16.55], [-14.88, 4.16, 17.05], [-16.3, 3.08, 17.56], [-14.88, 0.9, 18.54], [-16.3, 1.98, 19.05], [-14.88, 3.99, 19.55], [-14.88, 3.05, 19.89], [-16.31, 1.31, 20.9], [-16.29, 0.37, 21.21], [-14.88, 2.38, 21.76], [-16.3, 3.44, 22.24], [-14.88, 1.26, 23.18], [-16.27, 0.19, 23.67], [-14.88, 3.05, 25.26], [-14.88, 3.86, 24.72], [-13.46, 0.56, 6.73], [-13.46, 1.53, 6.7], [-12.04, 4.17, 7.74], [-13.46, 3.04, 8.15], [-12.04, 0.9, 9.18], [-13.46, 1.98, 9.65], [-12.05, 3.99, 10.18], [-12.04, 3.04, 10.51], [-13.46, 1.31, 11.52], [-13.46, 0.37, 11.87], [-12.04, 2.38, 12.36], [-13.46, 3.46, 12.87], [-12.04, 1.28, 13.85], [-13.46, 0.2, 14.37], [-12.04, 2.55, 14.86], [-12.04, 3.49, 15.2], [-13.46, 0.87, 16.21], [-13.46, 1.81, 16.55], [-12.04, 4.16, 17.05], [-13.46, 3.08, 17.56], [-12.04, 0.9, 18.54], [-13.46, 1.98, 19.05], [-12.04, 3.99, 19.55], [-12.04, 3.05, 19.89], [-13.45, 1.31, 20.9], [-13.46, 0.37, 21.21], [-12.04, 2.37, 21.76], [-13.45, 3.44, 22.24], [-12.04, 1.31, 23.29], [-13.48, 0.19, 23.67], [-12.04, 2.74, 24.5], [-12.05, 3.71, 24.67], [-10.63, 0.56, 6.73], [-10.63, 1.53, 6.7], [-9.21, 4.17, 7.74], [-10.63, 3.04, 8.15], [-9.21, 0.9, 9.18], [-10.63, 1.98, 9.65], [-9.21, 3.99, 10.18], [-9.21, 3.04, 10.51], [-10.63, 1.31, 11.52], [-10.63, 0.37, 11.87], [-9.21, 2.38, 12.36], [-10.63, 3.46, 12.87], [-9.21, 1.28, 13.85], [-10.63, 0.2, 14.37], [-9.21, 2.55, 14.86], [-9.21, 3.49, 15.2], [-10.63, 0.87, 16.21], [-10.63, 1.81, 16.55], [-9.21, 4.16, 17.05], [-10.63, 3.08, 17.56], [-9.21, 0.9, 18.54], [-10.63, 1.98, 19.05], [-9.21, 3.99, 19.55], [-9.21, 3.05, 19.89], [-10.63, 1.31, 20.91], [-10.63, 0.37, 21.22], [-9.21, 2.37, 21.76], [-10.63, 3.44, 22.26], [-9.21, 1.26, 23.2], [-10.61, 0.19, 23.7], [-9.29, 2.98, 25.17], [-9.19, 3.85, 24.74], [-7.79, 0.56, 6.73], [-7.79, 1.53, 6.7], [-6.38, 4.17, 7.74], [-7.79, 3.04, 8.15], [-6.38, 0.9, 9.18], [-7.79, 1.98, 9.65], [-6.38, 3.99, 10.18], [-6.38, 3.04, 10.51], [-7.79, 1.31, 11.52], [-7.79, 0.37, 11.87], [-6.38, 2.38, 12.36], [-7.79, 3.46, 12.87], [-6.38, 1.28, 13.85], [-7.79, 0.2, 14.37], [-6.38, 2.55, 14.86], [-6.38, 3.49, 15.2], [-7.79, 0.87, 16.21], [-7.79, 1.81, 16.55], [-6.38, 4.16, 17.05], [-7.79, 3.08, 17.56], [-6.38, 0.9, 18.54], [-7.79, 1.98, 19.05], [-6.38, 3.99, 19.55], [-6.38, 3.05, 19.89], [-7.78, 1.31, 20.9], [-7.79, 0.36, 21.19], [-6.37, 2.37, 21.77], [-7.79, 3.43, 22.24], [-6.38, 1.29, 23.27], [-7.81, 0.18, 23.65], [-6.37, 2.77, 24.65], [-6.4, 3.74, 24.7], [-4.96, 0.56, 6.73], [-4.96, 1.53, 6.7], [-3.54, 4.17, 7.74], [-4.96, 3.04, 8.15], [-3.54, 0.9, 9.18], [-4.96, 1.98, 9.65], [-3.54, 3.99, 10.18], [-3.54, 3.04, 10.51], [-4.96, 1.31, 11.52], [-4.96, 0.37, 11.87], [-3.54, 2.38, 12.36], [-4.96, 3.46, 12.87], [-3.54, 1.28, 13.85], [-4.96, 0.2, 14.37], [-3.54, 2.55, 14.86], [-3.54, 3.49, 15.2], [-4.96, 0.87, 16.21], [-4.96, 1.81, 16.55], [-3.54, 4.16, 17.05], [-4.96, 3.08, 17.56], [-3.54, 0.9, 18.54], [-4.96, 1.98, 19.05], [-3.54, 3.99, 19.55], [-3.54, 3.05, 19.89], [-4.96, 1.31, 20.92], [-4.96, 0.37, 21.23], [-3.54, 2.37, 21.77], [-4.96, 3.44, 22.27], [-3.54, 1.29, 23.27], [-4.96, 0.19, 23.72], [-3.55, 2.77, 24.64], [-3.51, 3.74, 24.69], [-2.12, 0.56, 6.73], [-2.12, 1.53, 6.7], [-0.71, 4.17, 7.74], [-2.13, 3.04, 8.15], [-0.71, 0.9, 9.18], [-2.13, 1.98, 9.65], [-0.71, 3.99, 10.18], [-0.71, 3.04, 10.51], [-2.13, 1.31, 11.52], [-2.13, 0.37, 11.87], [-0.71, 2.38, 12.36], [-2.13, 3.46, 12.87], [-0.71, 1.28, 13.85], [-2.13, 0.2, 14.37], [-0.71, 2.55, 14.86], [-0.71, 3.49, 15.2], [-2.13, 0.87, 16.21], [-2.13, 1.81, 16.55], [-0.71, 4.16, 17.05], [-2.13, 3.08, 17.56], [-0.71, 0.9, 18.54], [-2.13, 1.98, 19.05], [-0.71, 3.99, 19.55], [-0.71, 3.05, 19.89], [-2.13, 1.31, 20.9], [-2.12, 0.36, 21.19], [-0.7, 2.37, 21.76], [-2.13, 3.43, 22.23], [-0.71, 1.26, 23.2], [-2.11, 0.18, 23.65], [-0.63, 2.98, 25.17], [-0.72, 3.85, 24.74], [-19.13, 0.56, 6.73], [-19.13, 1.53, 6.7], [-17.71, 4.17, 7.74], [-19.13, 3.04, 8.15], [-17.71, 0.9, 9.18], [-19.13, 1.98, 9.65], [-17.71, 3.99, 10.18], [-17.71, 3.04, 10.51], [-19.13, 1.31, 11.52], [-19.13, 0.37, 11.87], [-17.71, 2.38, 12.36], [-19.13, 3.46, 12.87], [-17.71, 1.28, 13.85], [-19.13, 0.2, 14.37], [-17.71, 2.55, 14.86], [-17.71, 3.49, 15.2], [-19.13, 0.87, 16.21], [-19.13, 1.81, 16.55], [-17.71, 4.16, 17.05], [-19.13, 3.08, 17.56], [-17.71, 0.9, 18.54], [-19.13, 1.98, 19.05], [-17.71, 3.99, 19.55], [-17.71, 3.05, 19.89], [-19.12, 1.31, 20.91], [-19.13, 0.37, 21.22], [-17.71, 2.37, 21.76], [-19.12, 3.44, 22.26], [-17.71, 1.31, 23.29], [-19.14, 0.19, 23.7], [-17.71, 2.74, 24.5], [-17.7, 3.71, 24.67], [-14.88, 1.76, 36.48], [-12.4, 3.94, 35.92], [-17.37, 1.76, 33.96], [-14.88, 3.94, 33.22], [-17.37, 1.76, 30.5], [-14.88, 3.94, 29.72], [-14.88, 1.76, 27.77], [-12.38, 3.93, 27.21], [-9.92, 1.76, 36.48], [-7.44, 3.94, 35.92], [-12.41, 1.76, 33.96], [-9.92, 3.94, 33.22], [-12.39, 1.76, 30.5], [-9.91, 3.94, 29.7], [-9.9, 1.76, 27.75], [-7.41, 3.95, 27.14], [-4.96, 1.76, 36.48], [-2.48, 3.94, 35.92], [-7.45, 1.76, 33.96], [-4.97, 3.94, 33.22], [-7.44, 1.75, 30.49], [-4.96, 3.93, 29.72], [-4.97, 1.75, 27.78], [-2.52, 3.94, 27.14], [-0.0, 1.76, 36.48], [-17.36, 3.94, 35.92], [-2.49, 1.76, 33.96], [-0.01, 3.94, 33.22], [-2.49, 1.75, 30.49], [-0.02, 3.94, 29.7], [-19.87, 1.76, 27.75], [-17.38, 3.93, 27.21]], "largest_force_eV_per_A": 0.043}, "run_times": ["structure search with the learned potential PET-MAD and D3 (256 atoms): 1,147 s on 16 vCPUs (AMD EPYC).", "r²SCAN+rVV10 potentials and edges of a bulk crystal in our DFT code (16 atoms): 8 s on 16 vCPUs (AMD EPYC).", "HSE06 band edges of a bulk crystal in our DFT code (16 atoms): 5 s on 16 vCPUs (AMD EPYC).", "r²SCAN+rVV10 relaxation of a slab in our DFT code, 3 runs (224 to 256 atoms): 757 to 4,147 s each on 16 vCPUs (Intel Xeon).", "r²SCAN+rVV10 single point of a slab in our DFT code, 2 runs (224 to 256 atoms): 179 to 650 s each on 16 vCPUs (Intel Xeon).", "r²SCAN+rVV10 relaxation of a slab in our DFT code (32 atoms): 118 s on 16 vCPUs (Intel Xeon).", "r²SCAN+rVV10 single point of a slab in our DFT code (32 atoms): 149 s on 16 vCPUs (Intel Xeon)."]}